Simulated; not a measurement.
{"series": "Paramagnetic pairs with Sc on a site of Si in 4H-SiC, at the charge +1", "what_changes": "its partner (a small v is a vacancy)", "about": "These values are gathered from the members' own records, and the series may have further members that aren't given here. A pair of members is compared in the methods that have both. The methods disagree on it if two put it in opposite orders, each by more than any stated margin, and it's otherwise too close to tell if one is within that margin. Signs are counted likewise. A percentage is null where the mean size is within the margin. Agreement between methods doesn't show that they're right.", "quantities": [{"quantity": "the principal hyperfine coupling of ¹³C, for the shell and along the axis where it's largest in HSE06, in MHz", "methods_and_checks": ["These are calculated by DFT in VASP, in HSE06, a dielectric-dependent PBE0, r²SCAN and PBEsol, all at HSE06's static structure, with no spin–orbit coupling. Even in the hybrids, a small isotropic part can be off by tens of per cent or more for that reason, as each record's tests on radicals show. Each cell has one k-point. For the same spin density a coupling goes as 1/S. Against measured couplings, HSE06's median error in size was 7% for nuclei other than transition-metal guests' own, which passed our check, and 39% for those, which missed it: d³ and d⁵ ions were too small, and the d⁷ and d⁸ ions of Co, Ni and Cu too large."], "members": [{"member": "As_Si, S = 1/2", "note": "on the hexagonal site of Si and the quasi-cubic site of Si", "HSE06": 172.0, "DD-PBE0": 154.0, "r²SCAN": 202.0, "PBEsol": 101.0}, {"member": "Cl_C, S = 1/2", "note": "on the quasi-cubic site of C and the quasi-cubic site of Si", "HSE06": 38.5, "DD-PBE0": 39.0, "r²SCAN": 38.8, "PBEsol": 40.1}, {"member": "F_C, S = 1/2", "note": "on the hexagonal site of C and the quasi-cubic site of Si", "HSE06": 43.0, "DD-PBE0": 40.2, "r²SCAN": 49.9, "PBEsol": 32.9}, {"member": "F_i, S = 1/2", "note": "on the quasi-cubic site of Si", "HSE06": 177.0, "DD-PBE0": 160.0, "r²SCAN": 214.0, "PBEsol": 123.0}, {"member": "Mg_Si, S = 2", "note": "on the hexagonal site of Si and the quasi-cubic site of Si; another state is close", "HSE06": 43.0, "DD-PBE0": 38.9, "r²SCAN": 51.6, "PBEsol": 28.8}, {"member": "O_i, S = 1", "note": "on the quasi-cubic site of Si; another state is close", "HSE06": 98.8, "DD-PBE0": 91.8, "r²SCAN": 125.0, "PBEsol": 73.9}, {"member": "P_C, S = 1/2", "note": "on the quasi-cubic site of C and the quasi-cubic site of Si", "HSE06": 175.0, "DD-PBE0": 156.0, "r²SCAN": 204.0, "PBEsol": 105.0}, {"member": "P_Si, S = 1/2", "note": "on the quasi-cubic site of Si and the quasi-cubic site of Si", "HSE06": 158.0, "DD-PBE0": 138.0, "r²SCAN": 177.0, "PBEsol": 94.2}, {"member": "V_Si, S = 1/2", "note": "on the quasi-cubic site of Si and the quasi-cubic site of Si", "HSE06": 164.0, "DD-PBE0": 145.0, "r²SCAN": 189.0}]}, {"quantity": "the principal hyperfine coupling of ²⁹Si, for the shell and along the axis where it's largest in HSE06, in MHz", "methods_and_checks": ["These are calculated by DFT in VASP, in HSE06, a dielectric-dependent PBE0, r²SCAN and PBEsol, all at HSE06's static structure, with no spin–orbit coupling. Even in the hybrids, a small isotropic part can be off by tens of per cent or more for that reason, as each record's tests on radicals show. Each cell has one k-point. For the same spin density a coupling goes as 1/S. Against measured couplings, HSE06's median error in size was 7% for nuclei other than transition-metal guests' own, which passed our check, and 39% for those, which missed it: d³ and d⁵ ions were too small, and the d⁷ and d⁸ ions of Co, Ni and Cu too large."], "members": [{"member": "As_Si, S = 1/2", "note": "on the hexagonal site of Si and the quasi-cubic site of Si", "HSE06": 30.4, "DD-PBE0": 26.6, "r²SCAN": 27.3, "PBEsol": 16.1}, {"member": "Cl_C, S = 1/2", "note": "on the quasi-cubic site of C and the quasi-cubic site of Si", "HSE06": -238.0, "DD-PBE0": -220.0, "r²SCAN": -264.0, "PBEsol": -184.0}, {"member": "F_C, S = 1/2", "note": "on the hexagonal site of C and the quasi-cubic site of Si", "HSE06": -316.0, "DD-PBE0": -297.0, "r²SCAN": -366.0, "PBEsol": -257.0}, {"member": "F_i, S = 1/2", "note": "on the quasi-cubic site of Si", "HSE06": 27.5, "DD-PBE0": 23.9, "r²SCAN": 24.9, "PBEsol": 17.1}, {"member": "Mg_Si, S = 2", "note": "on the hexagonal site of Si and the quasi-cubic site of Si; another state is close. In PBEsol this coupling differs between the one k-point and a mesh by 28% of the larger.", "HSE06": 8.57, "DD-PBE0": 7.65, "r²SCAN": 7.82, "PBEsol": 5.49}, {"member": "O_i, S = 1", "note": "on the quasi-cubic site of Si; another state is close", "HSE06": -20.0, "DD-PBE0": -19.7, "r²SCAN": -21.2, "PBEsol": -18.4}, {"member": "P_C, S = 1/2", "note": "on the quasi-cubic site of C and the quasi-cubic site of Si", "HSE06": 30.5, "DD-PBE0": 26.6, "r²SCAN": 27.7, "PBEsol": 16.6}, {"member": "P_Si, S = 1/2", "note": "on the quasi-cubic site of Si and the quasi-cubic site of Si", "HSE06": 30.6, "DD-PBE0": 25.9, "r²SCAN": 25.9, "PBEsol": 15.6}, {"member": "V_Si, S = 1/2", "note": "on the quasi-cubic site of Si and the quasi-cubic site of Si", "HSE06": 31.3, "DD-PBE0": 27.3, "r²SCAN": 28.0, "PBEsol": 16.0}], "agreement": {"margin": 1.0, "all methods": {"on_each_member's_sign": {"agree": 9, "disagree": 0}, "on_each_pair's_order": {"agree": 26, "disagree": 2, "too_close_to_tell": 8}}, "DD-PBE0 against HSE06": {"on_each_member's_sign": {"agree": 9, "disagree": 0}, "on_each_pair's_order": {"agree": 30, "disagree": 0, "too_close_to_tell": 6}, "mean_difference": 1.82, "mean_absolute_difference_as_percent_of_the_mean_size": 7.9, "mean_absolute_difference_in_changes_between_members_as_percent_of_their_mean_size": 7.4}, "r²SCAN against HSE06": {"on_each_member's_sign": {"agree": 9, "disagree": 0}, "on_each_pair's_order": {"agree": 29, "disagree": 0, "too_close_to_tell": 7}, "mean_difference": -10.5, "mean_absolute_difference_as_percent_of_the_mean_size": 12.9, "mean_absolute_difference_in_changes_between_members_as_percent_of_their_mean_size": 11.9}, "PBEsol against HSE06": {"on_each_member's_sign": {"agree": 9, "disagree": 0}, "on_each_pair's_order": {"agree": 26, "disagree": 2, "too_close_to_tell": 8}, "mean_difference": 4.74, "mean_absolute_difference_as_percent_of_the_mean_size": 25.5, "mean_absolute_difference_in_changes_between_members_as_percent_of_their_mean_size": 23.6}}}]}